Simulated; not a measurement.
{"series": "Pairs of As on a site of C with a defect on a site of C in diamond, at the charge +2", "what_changes": "the partner", "about": "These values are gathered from the members' own records, and the series may have further members that aren't given here. A pair of members is compared in the methods that have both. The methods disagree on it if two put it in opposite orders, each by more than any stated margin, and it's otherwise too close to tell if one is within that margin. Signs are counted likewise. A percentage is null where the mean size is within the margin. Agreement between methods doesn't show that they're right.", "quantities": [{"quantity": "the relaxation volume with the Fermi level tied to the conduction band's edge, in Å³", "methods_and_checks": ["Plane-wave PAW DFT, from supercells' stresses, with each method on its own lattice. Against measurements, and as a share of their mean size, HSE06 missed the volumes of 12 dopants in Si, Ge, GaAs and diamond by 20% on average, the pressure shifts of 16 levels in Si, Ge, GaAs and InP by 19%, and the traceless dipoles of 6 defects in Si and diamond by 26%, with every clear sign right. Most of those levels' shifts are largely the band's own. No other host was checked, and so no oxide or nitride."], "members": [{"member": "Al on a site of C", "HSE06": 18.9, "DD-r²SCAN": 19.0, "r²SCAN": 19.5}, {"member": "N on a site of C", "note": "In the search this pair lay above its separated parts at every Fermi level, so it isn't bound, and would last only while they can't move.", "HSE06": 12.3, "DD-r²SCAN": 12.4, "r²SCAN": 12.7}, {"member": "O on a site of C", "note": "In the search this pair lay above its separated parts at every Fermi level, so it isn't bound, and would last only while they can't move.", "HSE06": 14.8, "DD-r²SCAN": 15.0, "r²SCAN": 15.3}], "agreement": {"margin": 0.7, "all methods": {"on_each_member's_sign": {"agree": 3, "disagree": 0}, "on_each_pair's_order": {"agree": 3, "disagree": 0}}, "DD-r²SCAN against HSE06": {"on_each_member's_sign": {"agree": 3, "disagree": 0}, "on_each_pair's_order": {"agree": 3, "disagree": 0}, "mean_difference": 0.133, "mean_absolute_difference_as_percent_of_the_mean_size": 0.9, "mean_absolute_difference_in_changes_between_members_as_percent_of_their_mean_size": 1.5}, "r²SCAN against HSE06": {"on_each_member's_sign": {"agree": 3, "disagree": 0}, "on_each_pair's_order": {"agree": 3, "disagree": 0}, "mean_difference": 0.5, "mean_absolute_difference_as_percent_of_the_mean_size": 3.3, "mean_absolute_difference_in_changes_between_members_as_percent_of_their_mean_size": 3.0}}}]}